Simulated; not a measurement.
{"property": "the binding of an adsorbed atom to a step, and its effect on the step's energy", "crystal": "fcc Cu", "terrace": "(100)", "step": "the step along [011]", "guest": "Cl", "series": ["Adsorbed atoms at the step along [011] on Cu(100), by the guest", "Cl adsorbed at steps, by the surface and its step"], "method": "Plane-wave PAW DFT in VASP 6.6.1, in r²SCAN+rVV10, PBEsol and RPBE, with the datasets Cl and Cu (made for PBE), a cutoff of 400 eV and 0.3 eV of first-order Methfessel–Paxton smearing, from which the energies are extrapolated to none. In rVV10, b is 11.95. PBEsol relaxed the atoms, keeping their symmetry, until no force passed 0.016 eV/Å, with rough real-space projectors and 12 k-points in the whole zone. Each method's energy is a single point on that structure, stretched to the method's own bulk lattice, on 39 k-points in PBEsol and as dense a mesh in the others. The runs have no spin. There is no spin–orbit, zero-point or thermal term. No reconstruction was tried, though some real faces and edges have one. The slab is a (9 -1 1) vicinal face of 81 atoms, about 6 layers thick with its lowest 39 atoms held, whose terraces are 11.4 Å wide. It has one guest in each 7.6 Å along the steps. The k-mesh is about 1.4 times as dense each way as our usual one. All sites share that cell and k-mesh, and the single points have a dipole correction.", "definitions": "The guest was relaxed from 3 hollow, bridge and top sites in the terrace's middle, and from 6 at the step: the hollows beside its edge or its foot, which is the lower terrace's first bare row, and the edge's bridges and tops. Of those starts, 1 was stopped after at most 15 steps, while still moving and over 0.5 eV above the lowest at the same place. Starts that ended alike are listed once, and one that slid to a repeat of a terrace's site nearer to a step is left out, though it can lie lower. Up to three sites at each place, within 0.15 eV of its lowest, then had each method's single point. No vibrations were calculated, so some sites may be saddles. Sites under the surface, at kinks or in place of a host's atom weren't tried, and may lie lower. The binding is the lowest energy in the terrace's middle less the lowest at the step, so a positive one means that the guest gathers at steps. The ratio of occupancies is the Boltzmann factor of that alone, for dilute guests in equilibrium. The change in the step's energy is for moving one guest from the terraces to each 7.6 Å of step. Distances are PBEsol's, with the edge and the terrace's plane taken at the unrelaxed sites, and neighbours' coordinates are along the step, across it towards the lower terrace, and up from the terrace. A change in the work function is from the clean slab's, is converged only to about 0.04 eV, and is left out where a run's density hadn't settled enough for that.", "known_errors": "This method missed our check against 30 observations of whether a guest gathers at steps, which asked it to beat always guessing steps. The sign of r²SCAN+rVV10's binding was right in 27 of the 29 that it was run on, and PBEsol's and RPBE's in 28 of 30, exactly as many as by that guess. Every wrong sign was that of a binding within about 0.06 eV of zero, and r²SCAN+rVV10's for Fe in Pt compared unlike magnetic states. The test is weak: only two of the observed guests stay on terraces, several were seen as rows and not as single atoms, and it doesn't test the binding's size. Those counts are for our usual k-mesh. On a denser one, r²SCAN+rVV10's binding of S on Cu(100) goes from just under zero to 0.02 eV, which makes that sign wrong too. The cell's size is the largest numerical error that we found. In PBEsol tests of guests on Cu, Mo and Ru, terraces about 1.5 times as wide moved the binding by 0.01 to 0.12 eV, which is 5 to 40% of those over 0.1 eV. From five to seven layers, that of Cu in Mo ranged from 0.30 to 0.35 eV. From five to eight, that of In in Cu fell from 0.13 to 0.09 eV, though on a denser k-mesh only from 0.11 to 0.10. Denser meshes moved four guests' bindings by at most 0.02 eV (17%), but that of S on a thinner slab of Cu(100) from 0.03 to 0.06 eV. For 40 guests on Cu and Ag that we chose for their sensitivity to the mesh, one 1.4 times as dense each way as our usual one moved the bindings by a median of 0.03 eV and by at most 0.05 eV, and those over 0.1 eV by 4 to 30%. On Al, a mesh 1.7 times as dense each way as our usual one moved them by up to 0.05 eV, which took that of Ag from 0.25 to 0.20 eV (20%). Relaxing in each method moved those of In and O on Cu, which have no spin, by under 0.01 eV (5%). In r²SCAN+rVV10 it lowered that of Mo in Cu, whose moment differs between methods, by 0.03 eV (19%). Randomly moved starts found no lower site in four cases.", "binding_to_the_step_eV": {"r²SCAN+rVV10": 0.12, "PBEsol": 0.13, "RPBE": 0.28}, "agreement": "The methods agree on its sign, and their range is 91% of their mean.", "lowest_at_the_step": {"r²SCAN+rVV10": "site 3", "PBEsol": "site 3", "RPBE": "site 3"}, "check_of_the_k_mesh": "On the relaxations' mesh, which is about 2.1 times as coarse each way, PBEsol's binding changes by -65 meV (52%), and its energies relative to the terrace by up to 65 meV.", "log10_of_the_ratio_of_the_best_step_site's_occupancy_to_the_best_terrace_site's": {"25 °C": {"r²SCAN+rVV10": 2.0, "PBEsol": 2.1, "RPBE": 4.7}, "200 °C": {"r²SCAN+rVV10": 1.3, "PBEsol": 1.3, "RPBE": 2.9}, "400 °C": {"r²SCAN+rVV10": 0.9, "PBEsol": 0.9, "RPBE": 2.1}}, "change_in_the_step's_energy_at_this_coverage_meV_per_ang": {"r²SCAN+rVV10": -16, "PBEsol": -17, "RPBE": -35}, "clean_step_energy_from_thicker_slabs_meV_per_ang": {"r²SCAN+rVV10": 71, "PBEsol": 65, "RPBE": 46}, "sites": [{"site": 1, "place": "on the terrace", "nearest_atoms": "4 Cu of the terrace at 2.41 to 2.43 Å", "above_the_terrace's_plane_ang": 1.59, "energy_relative_to_the_lowest_on_the_terrace_eV": {"r²SCAN+rVV10": 0.0, "PBEsol": 0.0, "RPBE": 0.0}, "neighbours_from_the_guest_ang": ["Cu -1.29 1.26 -1.60", "Cu 1.29 1.26 -1.60", "Cu -1.29 -1.31 -1.58", "Cu 1.29 -1.31 -1.58"]}, {"site": 2, "place": "on the terrace", "nearest_atoms": "2 Cu of the terrace at 2.25 Å", "above_the_terrace's_plane_ang": 1.88, "energy_above_this_place's_lowest_in_the_relaxations_eV": {"PBEsol": 0.17}}, {"site": 3, "place": "at the step", "nearest_atoms": "2 Cu of the edge at 2.21 Å", "beyond_the_edge_ang": 0.7, "above_the_edge_ang": 1.63, "energy_relative_to_the_lowest_on_the_terrace_eV": {"r²SCAN+rVV10": -0.12, "PBEsol": -0.13, "RPBE": -0.28}, "neighbours_from_the_guest_ang": ["Cu 1.31 -0.75 -1.62", "Cu -1.31 -0.75 -1.62"]}, {"site": 4, "place": "at the step", "nearest_atoms": "2 Cu of the edge at 2.37 Å and 2 Cu of the terrace at 2.51 Å", "beyond_the_edge_ang": -1.15, "above_the_edge_ang": 1.6, "energy_relative_to_the_lowest_on_the_terrace_eV": {"r²SCAN+rVV10": -0.04, "PBEsol": -0.05, "RPBE": -0.05}}, {"site": 5, "place": "at the step", "nearest_atoms": "1 Cu of the edge at 2.11 Å", "beyond_the_edge_ang": 1.05, "above_the_edge_ang": 1.76, "energy_above_this_place's_lowest_in_the_relaxations_eV": {"PBEsol": 0.53}}], "clean_slab_in_PBEsol": {"work_function_eV": 4.59, "atom_of_the_terrace": {"neighbours_within_3.0_ang": 8, "filled_d_states'_centre_relative_to_the_Fermi_level_eV": -2.44}, "atom_of_the_foot": {"neighbours_within_3.0_ang": 10, "filled_d_states'_centre_relative_to_the_Fermi_level_eV": -2.66}, "atom_of_the_edge": {"neighbours_within_3.0_ang": 7, "filled_d_states'_centre_relative_to_the_Fermi_level_eV": -2.41}}, "bulk_lattices_ang": {"r²SCAN+rVV10": {"a": 3.571}, "PBEsol": {"a": 3.57}, "RPBE": {"a": 3.677}}, "run_times": ["r²SCAN+rVV10 fit of a bulk lattice, in VASP (1 atoms): 269 s on 16 vCPUs (AMD EPYC).", "PBEsol fit of a bulk lattice, in VASP (1 atoms): 50 s on 16 vCPUs (AMD EPYC).", "RPBE fit of a bulk lattice, in VASP (1 atoms): 55 s on 16 vCPUs (AMD EPYC).", "PBEsol relaxation of a slab, in VASP (27 atoms): 529 s on 16 vCPUs (AMD EPYC).", "PBEsol relaxation of a slab, in VASP, 8 runs (82 atoms): 760 to 4,798 s each on 32 vCPUs (AMD EPYC, Intel Xeon).", "PBEsol relaxation of a slab, in VASP, which ended unfinished, 8 runs (82 atoms): 2,688 to 7,447 s each on 32 vCPUs (AMD EPYC, Intel Xeon).", "PBEsol single point of a slab, in VASP, 5 runs (81 to 82 atoms): 979 to 1,457 s each on 32 vCPUs (Intel Xeon).", "r²SCAN+rVV10 single point of a slab, in VASP, 3 runs (82 atoms): 2,242 to 3,348 s each on 32 vCPUs (AMD EPYC, Intel Xeon).", "RPBE single point of a slab, in VASP, 3 runs (82 atoms): 1,630 to 2,113 s each on 32 vCPUs (AMD EPYC, Intel Xeon)."]}